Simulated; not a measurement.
{"formula": "Ba4CmIr3O12", "space_group": "C2/m", "property": "altermagnetism and spin splitting", "method": {"name": "r²SCAN", "program": "dft", "known_error": "Its classing of a given order agreed with a second analysis for all 137 antiferromagnets in our tests, so it is as sure as the calculated order and structure."}, "notes": ["These values belong to the calculated collinear order, which may well not be the real one, and another order would have others.", "The values leave out spin–orbit coupling.", "The remaining notes are on the crystal's structure and ground state.", "Nearly all the compounds of Cm from which the hull is built are copies of like elements' compounds, so a missing competing phase is likelier than usual.", "Without a U, r²SCAN can turn an insulating oxide or halide with moments into a metal.", "The magnetic orders were compared without spin–orbit coupling, which is strong on Ir, and can change which is lowest.", "r²SCAN can give a metal moments that are too large, or that the real one lacks, and can choose the wrong order."], "values": {"is_altermagnet": false, "largest_spin_moment_within_a_sphere_μB": 6.1}, "structure": {"cell": {"a": 10.227, "b": 5.927, "c": 10.58, "beta": 111.57}, "sites": [["Ba", "4i", 0.129, 0, 0.3907], ["Ba", "4i", 0.2776, 0, 0.8506], ["Cm", "2a", 0, 0, 0], ["Ir", "2d", 0, 0.5, 0.5], ["Ir", "4i", 0.4262, 0, 0.2437], ["O", "4i", 0.2362, 0, 0.1108], ["O", "4i", 0.3761, 0, 0.6115], ["O", "8j", 0.0197, 0.2635, 0.8556], ["O", "8j", 0.1178, 0.265, 0.6338]], "relaxed_in": "r²SCAN", "starting_structure": "a guess, made by putting other elements into another crystal's structure, with its cell estimated from like compounds, by learned potentials and a fit to DFT's volumes"}, "ground_state": {"method": "r²SCAN", "program": "dft", "energy_above_hull_meV_per_atom": 0, "magnetic_order": "antiferromagnetic"}, "notes_on_the_results": {"notes": ["In the calculated order, spins are parallel out to 10.26 Å, and opposed in all of the Cm–Cm pairs at 10.35 Å and in all at 10.58 Å. The real crystal's pattern can be another.", "It isn't an altermagnet, since a translation takes one spin's atoms to the other's, which makes the two spins' bands the same at every k-point. None of the orders that were searched is one.", "The remaining notes are on the crystal's structure and ground state.", "The ground state's Fermi level lies about 0.3 eV below a gap of about 0.3 eV, with 4 holes between them for every 40 atoms.", "Spin–orbit coupling takes the ground state's density of states at the Fermi level from 0.35 to 0.20 per eV per atom."]}}